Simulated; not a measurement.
{"material": "amorphous Si₇₀La₃₀ oxide", "family": "silicate, aluminate and oxynitride glasses", "design": {"Al": 0, "Mg": 0, "Sr": 0, "La": 30, "Y": 0, "Sc": 0, "Ta": 0, "Ti": 0, "nitrogen": 0}, "nominal_atomic_percent": {"Si": 24.56, "La": 10.53, "O": 64.91}, "method": "One small cell of this glass, which a learned potential quenched from the melt. r²SCAN in the DFT code relaxed the atoms without spin, in a cell whose volume the potential had set, and HSE06 was run on the result. A gap lies between a cell's highest filled and lowest empty levels at Γ, so tail and defect states count. The formation energy is from the elements' crystals and O₂ and N₂ molecules, with no correction. The quench is many orders of magnitude faster than any real melt's, and the glass has no hydrogen or pores, so a deposited film may be denser or lighter. This composition may crystallise or unmix when it is really melted.", "check_against_measurements": "None of these values has been checked against measurements.", "atoms_in_the_cell": {"La": 8, "O": 50, "Si": 19}, "shows_crystalline_order": false, "formation_energy_ev_per_atom": -3.144, "r2scan_gap_ev": 4.792, "hse06_gap_ev": 6.086, "relaxation": {"converged": true, "steps": 7, "energy_change_ev": -0.14, "largest_force_left_ev_per_angstrom": 0.019}, "structure_from_the_learned_potential": {"cubic_cell_side_angstrom": 10.491, "positions_angstrom": {"La": [[9.926, 0.233, 0.423], [5.772, 2.627, 0.07], [2.145, 9.125, 5.549], [1.304, 3.494, 8.946], [3.696, 5.086, 6.081], [7.072, 5.834, 2.771], [7.409, 7.87, 9.932], [8.722, 10.333, 4.213]], "O": [[6.806, 9.601, 3.391], [10.399, 10.009, 6.286], [0.198, 5.174, 7.658], [7.132, 1.097, 8.123], [5.502, 0.33, 6.191], [9.003, 1.998, 9.723], [3.428, 9.696, 9.271], [7.297, 9.917, 0.704], [6.424, 3.401, 2.175], [0.073, 4.498, 0.075], [3.259, 6.971, 4.615], [6.332, 7.703, 1.564], [5.125, 1.967, 4.104], [8.232, 5.856, 0.709], [9.575, 3.567, 4.371], [3.825, 3.259, 2.222], [1.294, 0.983, 9.513], [5.199, 4.725, 4.039], [1.013, 7.532, 3.73], [9.873, 6.901, 9.564], [9.859, 7.671, 7.044], [5.648, 5.487, 7.661], [4.796, 3.011, 6.512], [3.74, 1.751, 10.03], [0.08, 6.713, 1.538], [5.291, 4.817, 10.237], [1.776, 3.138, 6.752], [7.834, 1.761, 5.095], [7.262, 3.576, 8.525], [4.801, 9.902, 1.659], [2.566, 3.546, 4.442], [9.151, 9.485, 8.851], [9.226, 2.62, 7.071], [2.895, 9.899, 3.62], [2.395, 5.454, 2.593], [7.626, 4.388, 6.007], [2.341, 10.345, 1.04], [3.597, 8.197, 7.116], [9.566, 1.48, 2.55], [8.857, 7.047, 3.583], [3.036, 7.898, 2.002], [1.049, 3.192, 2.435], [4.762, 7.283, 9.342], [0.771, 1.66, 4.568], [8.093, 6.066, 8.001], [3.127, 1.16, 5.639], [9.91, 9.162, 2.367], [7.866, 9.511, 6.598], [3.231, 5.14, 8.504], [5.855, 9.256, 8.26]], "Si": [[5.188, 3.326, 3.225], [4.309, 8.624, 8.468], [7.143, 4.84, 7.497], [3.28, 9.527, 2.123], [6.597, 10.331, 7.252], [2.447, 3.879, 2.83], [8.568, 3.074, 5.596], [6.319, 9.321, 1.899], [8.272, 2.259, 8.348], [4.64, 5.646, 9.054], [9.406, 9.232, 7.282], [2.74, 0.482, 10.047], [10.42, 2.512, 3.411], [9.832, 5.858, 0.382], [1.991, 2.319, 5.425], [9.749, 6.369, 8.002], [2.488, 6.951, 3.207], [4.733, 1.674, 5.657], [10.13, 7.619, 2.803]]}}, "structure_relaxed_by_dft": {"cubic_cell_side_angstrom": 10.491, "positions_angstrom": {"La": [[9.888, 0.234, 0.43], [5.706, 2.719, 0.034], [2.191, 9.147, 5.539], [1.219, 3.463, 8.939], [3.682, 5.045, 6.079], [7.103, 5.833, 2.828], [7.384, 7.792, 9.969], [8.684, 10.304, 4.238]], "O": [[6.787, 9.549, 3.414], [10.423, 9.975, 6.29], [0.096, 5.116, 7.663], [7.152, 1.102, 8.18], [5.532, 0.344, 6.207], [9.119, 2.087, 9.65], [3.383, 9.714, 9.182], [7.367, 9.832, 0.741], [6.402, 3.337, 2.155], [0.154, 4.544, 0.106], [3.227, 6.95, 4.634], [6.334, 7.657, 1.581], [5.076, 1.95, 4.084], [8.264, 5.806, 0.777], [9.55, 3.577, 4.362], [3.816, 3.278, 2.177], [1.295, 0.982, 9.557], [5.207, 4.697, 4.028], [1.019, 7.582, 3.714], [9.8, 6.87, 9.559], [9.853, 7.662, 7.072], [5.614, 5.497, 7.636], [4.842, 3.003, 6.508], [3.764, 1.71, 10.044], [0.089, 6.798, 1.505], [5.326, 4.924, 10.228], [1.836, 3.19, 6.733], [7.765, 1.787, 5.044], [7.261, 3.593, 8.509], [4.841, 9.86, 1.622], [2.62, 3.503, 4.42], [9.192, 9.492, 8.885], [9.188, 2.613, 7.018], [2.946, 9.906, 3.603], [2.349, 5.444, 2.621], [7.582, 4.388, 5.98], [2.376, 10.279, 1.029], [3.66, 8.185, 7.064], [9.544, 1.475, 2.589], [8.861, 7.098, 3.572], [3.095, 7.863, 2.025], [1.035, 3.18, 2.448], [4.742, 7.322, 9.333], [0.768, 1.677, 4.61], [8.041, 6.077, 7.966], [3.135, 1.155, 5.688], [9.913, 9.219, 2.376], [7.882, 9.539, 6.638], [3.207, 5.162, 8.515], [5.86, 9.292, 8.295]], "Si": [[5.173, 3.307, 3.207], [4.316, 8.646, 8.424], [7.104, 4.847, 7.47], [3.327, 9.494, 2.12], [6.614, 10.349, 7.29], [2.445, 3.868, 2.825], [8.517, 3.071, 5.559], [6.347, 9.276, 1.916], [8.284, 2.285, 8.33], [4.613, 5.693, 9.038], [9.43, 9.233, 7.312], [2.743, 0.462, 10.054], [10.411, 2.501, 3.433], [9.851, 5.867, 0.403], [2.012, 2.324, 5.435], [9.697, 6.347, 8.0], [2.476, 6.945, 3.216], [4.751, 1.671, 5.654], [10.136, 7.675, 2.788]]}}, "run_times": ["a learned potential's quench at 7 K/ps in LAMMPS, 4 melts to a run, 4 runs (399 atoms): 3,820 to 3,888 s each on 4 vCPUs (AMD EPYC).", "a learned potential's quench of 6 small cells in LAMMPS (80 atoms): 193 s on 4 vCPUs (AMD EPYC).", "r²SCAN relaxation, 6 runs (77 to 80 atoms): 24 to 106 s each on 16 vCPUs (AMD EPYC, Intel Xeon).", "r²SCAN single point, 6 runs (77 to 80 atoms): 8 to 18 s each on 16 vCPUs (AMD EPYC, Intel Xeon).", "HSE06 single point, 6 runs (77 to 80 atoms): 41 to 171 s each on 16 vCPUs (AMD EPYC, Intel Xeon)."]}